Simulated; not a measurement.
{"property": "cleavage with guests", "host": "Ru", "host_structure": "hcp", "plane": "(0 0 0 1)", "guest": "In on Ru sites", "coverage": "3.95 per nm², which is 1 in 4 of the plane's own cells", "series": ["The cleavage of hcp Ru on (0 0 0 1), with guests on Ru sites, 1 in 4 cells", "The cleavage of hcp Ru on (0 0 0 1), with In on Ru sites"], "definition": "The guests lie in an ordered sheet at the cut. The work of separation is the energy to part the crystal at a cut, per unit area, and so is the sum of the two new faces' energies. The rigid one moves the two sides apart with no atom relaxed, and the traction is its slope with the opening. The relaxed work's change for each guest is the guest's energy on the new face less that in the crystal, which is the segregation energy in Rice and Wang's theory of embrittlement. A negative one weakens the crystal. The number of guests is fixed, as in a fast fracture, and every cell is neutral. The relaxed work takes them from their lowest form in the crystal to their lowest on a face, and the rigid one parts the crystal as it has relaxed around them. The rigid values are those of one cut. The cut one layer further along, or one that leaves the guests on the other half, can be weaker. Other defects of the same atoms in the crystal, such as an interstitial guest beside a vacancy, weren't searched, and may be lower. The z axis is the plane's normal, so a slab's upper face is (0 0 0 1).", "method": "r²SCAN in VASP 6.6.1 (a patched build), on 32 sites that are 17.0 Å thick, in a cell of 5.41 × 5.41 Å at 60°, with about 12.5 Å of vacuum once they're apart. The learned potential PET-MAD ranked the plane's cuts, of which r²SCAN's lowest was taken, and searched the clean faces for a reconstruction in this cell. It then relaxed the guest from the faces' outermost Ru sites, and from each sort of Ru site in the crystal, in 22 relaxations. r²SCAN relaxed the lowest forms, and every value and structure here is DFT's. In the crystal the plane's lattice and the cell's lean were held, and its height relaxed on the coarser mesh, so the traction at no opening isn't quite zero. The guest was given no moment of its own in its relaxations. In the guest's relaxations, the host's own atoms were given moments only on a face whose clean form has some. Proposed forms in which a layer peels off, or a whole dense plane of a clean face slides onto other sites, were left out, since in a metastable crystal they begin another phase. The slab's middle, with 8 of its atoms, was held as in the crystal. The rest was relaxed on 25 k-points, and the energy is on 75 k-points, with Methfessel–Paxton smearing of 0.16 eV and, where its faces differ, a dipole correction. A relaxation had that only if the slab has a gap and its two vacuum levels differ by over 1 eV. The closed cell has the same points in the plane, and its cut was opened by lengthening its third vector, with fewer points along that as it opens, which can move the curve's tail by up to 3% of the work. All values are from plane waves to 600 eV and the PAW datasets Ru_sv_GW and In_d_GW. Stresses were corrected for the basis's Pulay stress. Moments, parallel on each face, were tried on any d elements among the atoms that lose bonds. A magnetic state is given if it's over 4 meV lower, so where moments are just setting in, a traction can be too high by a few per cent of the peak. PBEsol, RPBE and r²SCAN+rVV10 repeated the key energies, and the traction at r²SCAN's peak, as single points on its structures, strained to their own lattices, but for r²SCAN+rVV10, which is on r²SCAN's. The other functionals had the starting moments of r²SCAN's magnetic states, and tried no others. Bader's charges are from critic2. Neighbours are listed out to 3.22 Å, or to 1.22 times the nearest one's distance if that is more, and gaps are those on the k-mesh. There is no spin–orbit coupling, zero-point motion or temperature.", "known_errors": "On the cases calculated so far, the main method missed its check against published measurements, most of them taken from abstracts or at second hand: against solutes' measured enthalpies of segregation to elements' surfaces, the sign was right in 63 of 69. The size was off by 85% (0.33 eV) at the median of 30, and typically 1.7 times the measured one, and the order was right in 87% of the pairs whose measurements differ by over 30%. In a few tests, a finer k-mesh, a thicker slab or single points in a second code, our DFT code, moved a guest's change in the relaxed work by about 0.01 eV, or under 1% of its cell's work. A harder search of 9 random cases moved none by over 0.01 eV. Those forms are included, but a face, or a guest on a site, may have a lower one too. The changes in the rigid work and the traction depend far more on the guest's form, and on how it lies to the cut: with N in AlN, two equally low forms give the first as 0.0 and −1.0 eV. ", "doubts": ["Some of these results are doubtful; see the notes after them."], "change_in_the_relaxed_work_eV_per_guest": {"r2SCAN": -2.37, "PBEsol": -2.42, "RPBE": -2.28, "r2SCAN+rVV10": -2.39}, "agreement_on_that_change": "The methods agree on the sign. They span 0.14 eV, or 6% of their mean size.", "change_in_the_relaxed_work_percent": {"r2SCAN": -26.1, "PBEsol": -25.2, "RPBE": -28.9, "r2SCAN+rVV10": -23.2}, "change_in_the_rigid_work_eV_per_guest": {"r2SCAN": -1.87, "PBEsol": -1.84, "RPBE": -1.68, "r2SCAN+rVV10": -1.93}, "change_in_the_peak_traction_percent": {"r2SCAN": -18.1, "PBEsol": -16.8, "RPBE": -18.3, "r2SCAN+rVV10": -17.3}, "agreement_on_the_traction's_change": "The methods agree on the sign. They span 1.5 percentage points, or 9% of their mean size.", "relaxed_work_of_separation_J_per_m2": {"with_guests": {"r2SCAN": 4.24, "PBEsol": 4.58, "RPBE": 3.46, "r2SCAN+rVV10": 5.01}, "clean": {"r2SCAN": 5.74, "PBEsol": 6.12, "RPBE": 4.87, "r2SCAN+rVV10": 6.53}}, "peak_traction_GPa": {"with_guests": {"r2SCAN": 32.4, "PBEsol": 35.0, "RPBE": 28.5, "r2SCAN+rVV10": 34.7}, "clean": {"r2SCAN": 39.6, "PBEsol": 42.1, "RPBE": 34.9, "r2SCAN+rVV10": 42.0}}, "cut": {"bonds_broken_in_the_cell": "12 Ru–Ru of 2.64 Å", "outermost_atoms": "4 Ru on both faces", "gap_between_its_atomic_planes_ang": 2.13}, "perfect_crystal_r2SCAN": {"space_group": "P6_3/mmc (194)", "conventional_cell_to_which_the_indices_refer": {"a_ang": 2.704, "c_ang": 4.26, "gamma": 120.0}, "atoms": [{"element": "Ru", "neighbours_ang": "6 Ru at 2.641, 6 Ru at 2.704", "bader_charge_e": 0.0}]}, "guest_in_the_crystal_r2SCAN": {"distance_from_the_cut's_middle_ang": 1.13, "neighbours_ang": "6 Ru at 2.704, 6 Ru at 2.758", "bader_charge_e": 0.66, "expansion_along_the_normal_on_the_coarser_mesh_ang": 0.11, "that_on_the_finer_mesh_estimated_from_its_remaining_stress_ang": 0.16, "starts_on_the_coarser_mesh": [{"start": "one of the search's", "ended": "as the one given"}], "structure": {"cell_ang": [[5.408, 0.0, 0.0], [2.704, 4.684, 0.0], [0.0, 0.0, 17.152]], "atoms_ang": ["Ru -1.352 -0.814 1.178", "Ru -1.352 0.781 3.237", "Ru -1.352 -0.779 5.381", "Ru -1.352 0.781 7.504", "Ru -1.352 -0.779 9.627", "Ru -1.352 0.781 11.771", "Ru -1.352 -0.814 13.830", "Ru 0.029 1.578 1.178", "Ru -0.015 3.131 3.265", "Ru -0.001 1.561 5.381", "Ru -0.003 3.124 7.504", "Ru -0.001 1.561 9.627", "Ru -0.015 3.131 11.743", "Ru 0.029 1.578 13.830", "Ru -0.011 3.129 16.080", "Ru 1.352 -0.781 1.054", "Ru 1.352 0.763 3.265", "Ru 1.352 -0.781 5.371", "Ru 1.352 0.777 7.504", "Ru 1.352 -0.781 9.637", "Ru 1.352 0.763 11.743", "Ru 1.352 -0.781 13.954", "Ru 1.352 0.768 16.080", "Ru 2.675 1.578 1.178", "Ru 2.719 3.131 3.265", "Ru 2.705 1.561 5.381", "Ru 2.708 3.124 7.504", "Ru 2.705 1.561 9.627", "Ru 2.719 3.131 11.743", "Ru 2.675 1.578 13.830", "Ru 2.715 3.129 16.080", "In -1.352 0.781 16.080"]}}, "guest_on_a_face_r2SCAN": {"face": "upper", "height_over_the_host's_outermost_atom_ang": 0.7, "neighbours_ang": "6 Ru at 2.794, 3 Ru at 3.161", "bader_charge_e": 0.43, "work_function_eV": {"upper_face": 4.63, "lower_face": 5.0}, "starts_on_the_coarser_mesh": [{"start": "one of the search's", "ended": "as the one given"}], "structure": {"cell_ang": [[5.408, 0.0, 0.0], [2.704, 4.684, 0.0], [0.0, 0.0, 27.4]], "atoms_ang": ["Ru -1.352 -0.783 6.335", "Ru -1.352 0.781 8.388", "Ru -1.352 -0.782 10.513", "Ru -1.352 0.781 12.641", "Ru -1.352 -0.780 14.771", "Ru -1.352 0.781 16.894", "Ru -1.352 -0.750 19.002", "Ru 0.002 1.563 6.335", "Ru -0.002 3.124 8.375", "Ru 0.001 1.562 10.513", "Ru 0.000 3.123 12.641", "Ru 0.000 1.561 14.771", "Ru -0.003 3.124 16.891", "Ru -0.026 1.546 19.002", "Ru 0.000 3.123 21.065", "Ru 1.352 -0.780 6.340", "Ru 1.352 0.778 8.375", "Ru 1.352 -0.780 10.521", "Ru 1.352 0.781 12.641", "Ru 1.352 -0.780 14.771", "Ru 1.352 0.778 16.891", "Ru 1.352 -0.780 19.033", "Ru 1.352 0.780 21.065", "Ru 2.702 1.563 6.335", "Ru 2.706 3.124 8.375", "Ru 2.703 1.562 10.513", "Ru 2.704 3.123 12.641", "Ru 2.704 1.561 14.771", "Ru 2.707 3.124 16.891", "Ru 2.731 1.546 19.002", "Ru 2.705 3.123 21.065", "In -1.352 0.781 21.768"]}}, "clean_slab_r2SCAN": {"work_function_eV": 4.99, "largest_move_from_the_crystal's_sites_ang": 0.09}, "rigid_opening_with_guests_r2SCAN": {"columns": ["opening_ang", "energy_J_per_m2", "traction_GPa", "largest_moment_muB"], "rows": ["0 | 0.0 | -0.46 | –", "0.25 | 0.399 | 27.1 | –", "0.45 | 0.995 | 32.0 | 0.43", "0.54 | 1.284 | 32.4 | 0.47", "0.65 | 1.637 | 31.8 | 0.5", "0.9 | 2.382 | 27.7 | 0.54", "1.4 | 3.489 | 16.9 | 0.62", "2.2 | 4.335 | 6.0 | 0.68", "apart | 4.733 | – | 0.64"]}, "rigid_opening_clean_r2SCAN": {"columns": ["opening_ang", "energy_J_per_m2", "traction_GPa"], "rows": ["0 | 0.0 | 0.15", "0.25 | 0.514 | 33.9", "0.45 | 1.261 | 39.5", "0.5 | 1.456 | 39.6", "0.65 | 2.04 | 38.6", "0.9 | 2.95 | 34.0", "1.4 | 4.334 | 21.6", "2.2 | 5.421 | 7.57", "apart | 5.916 | –"]}, "notes_on_the_results": {"doubts": ["From either of two starts, a single point for PBEsol's value kept under half the moments of the state that it repeats, so it may be another magnetic state's.", "From either of two starts, a single point for RPBE's value kept under half the moments of the state that it repeats, so it may be another magnetic state's.", "r²SCAN gave the host's atoms at the faces moments of up to 0.64 μB, though the crystal isn't a magnet. It tends to overstate metals' magnetism."]}, "run_times": ["r²SCAN relaxation of the crystal, in VASP (2 atoms): 491 s on 16 vCPUs (AMD EPYC).", "a search of cuts and their faces on the learned potential PET-MAD (8 atoms): 147 s on 16 vCPUs (AMD EPYC).", "r²SCAN relaxation of a slab, in VASP (8 atoms): 353 s on 16 vCPUs (AMD EPYC).", "r²SCAN trial of moments, in VASP (8 atoms): 485 s on 16 vCPUs (AMD EPYC).", "r²SCAN relaxation of a slab, from a shake, in VASP (8 atoms): 817 s on 16 vCPUs (AMD EPYC).", "a search of faces in a wider cell on the learned potential PET-MAD (32 atoms): 318 s on 16 vCPUs (AMD EPYC).", "r²SCAN relaxation of a slab, in VASP, 2 runs (32 atoms): 569 to 1,738 s each on 32 vCPUs (AMD EPYC, Intel Xeon).", "r²SCAN trial of moments, in VASP (32 atoms): 3,075 s on 32 vCPUs (AMD EPYC).", "r²SCAN relaxation of a slab, from a shake, in VASP (32 atoms): 7,187 s on 32 vCPUs (AMD EPYC).", "a search of a guest's sites on the learned potential PET-MAD (32 atoms): 102 s on 16 vCPUs (AMD EPYC).", "r²SCAN single point of the closed cell, in VASP, 3 runs (32 atoms): 388 to 1,329 s each on 32 vCPUs (AMD EPYC, Intel Xeon).", "r²SCAN single point of a slab, in VASP, 4 runs (32 atoms): 1,122 to 3,586 s each on 32 vCPUs (AMD EPYC).", "r²SCAN single point of a partly opened cut, in VASP, 14 runs (32 atoms): 675 to 6,559 s each on 32 vCPUs (AMD EPYC, Intel Xeon).", "PBEsol relaxation of the crystal, in VASP (2 atoms): 73 s on 16 vCPUs (AMD EPYC).", "PBEsol single point of the closed cell, in VASP, 2 runs (32 atoms): 603 to 951 s each on 32 vCPUs (AMD EPYC).", "PBEsol single point of a slab, in VASP, 5 runs (32 atoms): 513 to 4,848 s each on 32 vCPUs (AMD EPYC, Intel Xeon).", "PBEsol single point of a partly opened cut, in VASP, 3 runs (32 atoms): 635 to 2,881 s each on 32 vCPUs (AMD EPYC).", "RPBE relaxation of the crystal, in VASP (2 atoms): 80 s on 16 vCPUs (AMD EPYC).", "RPBE single point of the closed cell, in VASP, 2 runs (32 atoms): 591 to 908 s each on 32 vCPUs (AMD EPYC).", "RPBE single point of a slab, in VASP, 5 runs (32 atoms): 513 to 3,301 s each on 32 vCPUs (AMD EPYC, Intel Xeon).", "RPBE single point of a partly opened cut, in VASP, 3 runs (32 atoms): 788 to 3,022 s each on 32 vCPUs (AMD EPYC, Intel Xeon).", "r²SCAN+rVV10 single point of the closed cell, in VASP, 2 runs (32 atoms): 766 to 1,572 s each on 32 vCPUs (AMD EPYC).", "r²SCAN+rVV10 single point of a slab, in VASP, 4 runs (32 atoms): 769 to 4,407 s each on 32 vCPUs (AMD EPYC).", "r²SCAN+rVV10 single point of a partly opened cut, in VASP, 2 runs (32 atoms): 1,291 to 2,773 s each on 32 vCPUs (Intel Xeon).", "r²SCAN relaxation of the crystal with its guest, in VASP (32 atoms): 2,314 s on 32 vCPUs (AMD EPYC)."]}